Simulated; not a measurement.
{"property": "how strain changes a point defect's energies", "host": "wurtzite ZnO", "formula": "ZnO", "defect": "Cu on a site of Zn paired with S on a site of O", "symbol": "Cu_Zn–S_O", "method": "Plane-wave PAW DFT, in a supercell of 300 sites with one k-point at Γ, Gaussian smearing of 0.01 eV and no symmetry, at 0 K and without vibrations, dispersion or spin–orbit coupling. Each charge starts from its own lowest site, structure and spin, which a search of many sites, rebonded shapes and random moves had found in r²SCAN and HSE06, without strain and with an older build. HSE06 relaxed the atoms to 0.005 eV/Å without strain, and to 0.01 at each strain of the series. DD-r²SCAN and r²SCAN each moved the atoms again, without strain. Each method has its own lattice and elastic constants, and its cutoff's middle is 510 eV in HSE06, 570 eV in DD-r²SCAN and 570 eV in r²SCAN. DD-r²SCAN is a dielectric-dependent global hybrid on r²SCAN, whose 23.1% of exact exchange is the inverse of r²SCAN's optical permittivity. Each relaxed cell was searched for lower electronic states, with an open shell's net spin held. A strained one starts from the unstrained structure and magnetic order, so another form may come lower under strain. Dipoles come from the stress less the perfect supercell's, averaged over the defect's own symmetry. Charged formation energies have Kumagai and Oba's correction, with r²SCAN's static permittivity and its slope in the strain. Their dipoles take the band edge's own slope, in place of the program's estimated offset.", "known_error": "Against measurements, and as a share of their mean size, HSE06 missed the volumes of 12 dopants in Si, Ge, GaAs and diamond by 20% on average, the pressure shifts of 16 levels in Si, Ge, GaAs and InP by 19%, and the traceless dipoles of 6 defects in Si and diamond by 26%, with every clear sign right. Most of those levels' shifts are largely the band's own. No other host was checked, and so no oxide or nitride.", "definitions": "Strain and stress are positive in tension. The conventional cell's a lies along x and its b in the plane of x and y, and tensors are listed as xx, yy, zz, yz, xz and xy. The elastic dipole is minus the formation energy's slope in the strain, with the atoms' chemical potentials fixed. The relaxation volume is that energy's slope in the pressure, where 1 Å³ is 6.24 meV/GPa. It's the crystal's change of volume at a fixed number of sites. An atom's listed neighbours are only its nearest, and may leave out bonds that are over about a tenth longer. A charged defect's values depend on where its electrons go, and have the Fermi level tied to the valence band's top unless they name the conduction band. Where a strain splits either edge, dipoles and slopes take its mean, while the series takes the highest valence state and the lowest conduction one. Under biaxial strain the crystal is a film on the named plane with a free face, and under uniaxial stress a bar along the named direction with free sides, both by linear elasticity. Slopes are for the printed orientation under each equivalent plane or direction. The series takes at each sign the one that lowers the energy most, as if the defect could turn. Each charge is oriented and turned by itself, so the difference of two charges' printed slopes needn't be a level's. The values hold only for the printed form and its copies under the host's symmetry. Any form on an unlike site or along an unlike bond (basal instead of along c, or the reverse) wasn't strained, though it can lie close in energy and have slopes of the other sign.", "notes": ["By the search it can also take the charge +4, at which it wasn't strained."], "host_crystal": {"space_group": "P6_3mc", "a_b_c_Å": {"HSE06": [3.249, 3.249, 5.221], "DD-r²SCAN": [3.226, 3.226, 5.176], "r²SCAN": [3.236, 3.236, 5.211]}, "volume_per_atom_Å3": {"HSE06": 11.94, "DD-r²SCAN": 11.66, "r²SCAN": 11.81}, "bulk_modulus_GPa": {"HSE06": 145, "DD-r²SCAN": 158, "r²SCAN": 150}, "elastic_constants_in_HSE06_GPa": {"C11": 213, "C12": 121, "C13": 105, "C33": 219, "C44": 43, "C66": 46}, "band_gap_eV": {"HSE06": 2.52, "DD-r²SCAN": 3.41, "r²SCAN": 1.26}, "gap_under_pressure_meV_per_GPa": {"HSE06": 16.1, "DD-r²SCAN": 15.4, "r²SCAN": 10.3}, "dipole_to_add_per_unit_charge_for_the_conduction_band_in_HSE06_eV": [1.6, 1.6, 3.6, 0.0, 0.0, 0.0]}, "states": [{"charge": 2, "net_spin_μB": 1, "structure_in_HSE06": {"point_group_within_0.04_Å": "1", "in_words": "One S lies between the sites, with 1 O at 1.64 Å and 1 Cu at 2.18 Å. One Cu lies between the sites, with 2 O at 1.82 to 1.83 Å, 1 S at 2.18 Å and 1 Zn at 2.60 Å. A site of O, which in the perfect crystal has 4 neighbours at a mean 1.98 Å, is empty, with 2 Zn at 2.25 to 2.26 Å and 1 Zn at 2.42 Å from its middle. A site of Zn, which in the perfect crystal has 4 neighbours at a mean 1.98 Å, is empty, with 1 O at 1.81 Å and 2 O at 2.21 to 2.24 Å from its middle. The host's other largest moves are O by 0.73 Å, Zn by 0.45 Å and Zn by 0.32 Å. The largest moments, in μB, are 0.57 on Cu and 0.17 on S.", "nearest_atoms_Å": ["S -0.01 -0.71 -0.47", "Cu 0.44 1.06 0.73", "O 1.60 -0.95 -0.68", "O 0.58 2.39 -0.51", "O 0.58 0.36 2.42", "Zn -0.96 -2.77 0.30", "Zn -0.95 -0.61 -2.71", "Zn -3.00 0.53 0.33", "Zn 0.60 2.32 3.01", "Zn 4.10 0.47 0.28"]}, "Bader_charges_and_volumes_in_HSE06": "S +0.15 e and 18.9 Å³; Cu +0.96 e and 11.9 Å³; the perfect host's O -1.31 e and 13.4 Å³; the perfect host's Zn +1.31 e and 10.4 Å³", "elastic_dipole_eV": {"HSE06": [15.5, 23.8, 22.2, -0.5, -1.0, -0.6], "DD-r²SCAN": [15.5, 24.4, 23.2, -0.8, -0.9, -0.6], "r²SCAN": [15.5, 23.6, 22.5, -0.6, -1.1, -0.6]}, "relaxation_volume_Å3": {"HSE06": 22.7, "DD-r²SCAN": 21.4, "r²SCAN": 21.9}, "relaxation_volume_with_the_Fermi_level_at_the_conduction_band_Å3": {"HSE06": 27.9, "DD-r²SCAN": 26.3, "r²SCAN": 25.2}, "slopes_of_the_formation_energy": {"meV_per_%_of_biaxial_strain": {"(0 0 1)": {"HSE06": -181, "DD-r²SCAN": -161, "r²SCAN": -162}}, "meV_per_%_of_strain_under_uniaxial_stress": {"[1 0 0]": {"HSE06": 9, "DD-r²SCAN": 20, "r²SCAN": 17}, "[1 1 0]": {"HSE06": -73, "DD-r²SCAN": -69, "r²SCAN": -64}, "[0 1 0]": {"HSE06": -89, "DD-r²SCAN": -83, "r²SCAN": -81}}}}, {"charge": 1, "net_spin_μB": 2, "structure_in_HSE06": {"point_group_within_0.04_Å": "m", "in_words": "One Cu has 3 O at 1.88 to 1.91 Å and 1 S at 2.25 Å, and lies 0.40 Å from a site of Zn, which in the perfect crystal has 4 neighbours at a mean 1.98 Å. One S has 1 Cu at 2.25 Å and 3 Zn at 2.30 Å, and lies on a site of O, which in the perfect crystal has 4 neighbours at a mean 1.98 Å. The largest moments, in μB, are 0.91 on Cu, 0.34 on S, 0.23 on O and 0.14 on O.", "nearest_atoms_Å": ["Cu 0.04 0.02 -1.12", "S -0.04 -0.02 1.12", "O -0.11 1.88 -1.40", "O 1.57 -1.03 -1.40", "O -1.60 -0.92 -1.39", "Zn -0.06 2.12 1.96", "Zn 1.81 -1.11 1.96", "Zn -1.89 -1.09 1.96"]}, "Bader_charges_and_volumes_in_HSE06": "Cu +1.22 e and 9.9 Å³; S -0.76 e and 22.2 Å³", "elastic_dipole_eV": {"HSE06": [11.3, 13.2, 9.4, -0.1, -0.2, -1.6], "DD-r²SCAN": [12.2, 14.1, 10.1, -0.1, -0.2, -1.6], "r²SCAN": [11.1, 12.8, 9.6, 0.0, 0.0, -1.4]}, "relaxation_volume_Å3": {"HSE06": 12.4, "DD-r²SCAN": 12.2, "r²SCAN": 11.9}, "relaxation_volume_with_the_Fermi_level_at_the_conduction_band_Å3": {"HSE06": 15.0, "DD-r²SCAN": 14.7, "r²SCAN": 13.5}, "slopes_of_the_formation_energy": {"meV_per_%_of_biaxial_strain": {"(0 0 1)": {"HSE06": -155, "DD-r²SCAN": -159, "r²SCAN": -141}}, "meV_per_%_of_strain_under_uniaxial_stress": {"[1 0 0], [1 1 0]": {"HSE06": -30, "DD-r²SCAN": -30, "r²SCAN": -25}, "[0 1 0]": {"HSE06": -70, "DD-r²SCAN": -70, "r²SCAN": -62}}}}, {"charge": 0, "net_spin_μB": 1, "structure_in_HSE06": {"point_group_within_0.04_Å": "m", "in_words": "One Cu has 2 O at 1.91 Å, 1 O at 2.13 Å and 1 S at 2.22 Å, and lies 0.42 Å from a site of Zn, which in the perfect crystal has 4 neighbours at a mean 1.98 Å. One S has 1 Cu at 2.22 Å and 3 Zn at 2.25 to 2.27 Å, and lies on a site of O, which in the perfect crystal has 4 neighbours at a mean 1.98 Å. The largest moments, in μB, are 0.71 on Cu and 0.10 on S.", "nearest_atoms_Å": ["Cu 0.07 0.04 -1.11", "S -0.07 -0.04 1.11", "O 1.57 -1.09 -1.44", "O -0.16 1.91 -1.44", "O -1.76 -1.01 -1.46", "Zn -0.11 2.06 1.95", "Zn 1.72 -1.12 1.95", "Zn -1.90 -1.10 1.91"]}, "Bader_charges_and_volumes_in_HSE06": "Cu +1.10 e and 10.7 Å³; S -0.93 e and 22.3 Å³", "elastic_dipole_eV": {"HSE06": [10.2, 11.6, 9.5, 0.2, 0.4, -1.3], "DD-r²SCAN": [10.6, 12.4, 10.6, 0.2, 0.3, -1.5], "r²SCAN": [9.9, 11.4, 9.3, 0.2, 0.4, -1.4]}, "relaxation_volume_Å3": {"HSE06": 11.5, "DD-r²SCAN": 11.3, "r²SCAN": 10.9}, "slopes_of_the_formation_energy": {"meV_per_%_of_biaxial_strain": {"(0 0 1)": {"HSE06": -127, "DD-r²SCAN": -121, "r²SCAN": -118}}, "meV_per_%_of_strain_under_uniaxial_stress": {"[1 0 0], [1 1 0]": {"HSE06": -25, "DD-r²SCAN": -20, "r²SCAN": -19}, "[0 1 0]": {"HSE06": -57, "DD-r²SCAN": -58, "r²SCAN": -54}}}}], "levels": [{"transition": "(+2/+1)", "notes": ["These charges' lowest forms are different centres, on unlike sites, along unlike axes or with their parts exchanged. So this level and its shifts hold only if the defect can move from one to the other.", "In r²SCAN it lies outside the gap."], "above_the_valence_band_eV": {"HSE06": 0.47, "DD-r²SCAN": 0.52, "r²SCAN": -1.06}, "growth_of_its_distance_from_the_valence_band_meV_per_GPa": {"HSE06": -64, "DD-r²SCAN": -57, "r²SCAN": -63}, "growth_of_its_distance_from_the_conduction_band_meV_per_GPa": {"HSE06": 81, "DD-r²SCAN": 73, "r²SCAN": 73}}, {"transition": "(+1/0)", "above_the_valence_band_eV": {"HSE06": 0.51, "DD-r²SCAN": 0.9, "r²SCAN": 0.17}, "growth_of_its_distance_from_the_valence_band_meV_per_GPa": {"HSE06": -6, "DD-r²SCAN": -6, "r²SCAN": -6}, "growth_of_its_distance_from_the_conduction_band_meV_per_GPa": {"HSE06": 22, "DD-r²SCAN": 21, "r²SCAN": 17}}], "agreement_of_the_methods": "Each of the defect's volumes and slopes has 3 methods. Of the 19 that aren't close to zero, they agree on every sign, and their range is a median 11% of the largest size. They agree on the order of the charges' volumes.", "series_in_HSE06": {"hydrostatic_pressure": {"volume_change_%": [-1.5, 0.0, 1.5], "pressure_GPa": [2.25, 0.0, -2.1], "band_gap_eV": [2.559, 2.524, 2.489], "charge_+2": {"change_in_formation_energy_meV": [304, 0, -308], "the_same_at_the_conduction_band_meV": [374, 0, -378], "mean_distance_from_S_to_its_1_nearest_O_Å": [1.646, 1.643, 1.642], "mean_distance_from_Cu_to_its_2_nearest_O_Å": [1.821, 1.826, 1.831]}, "charge_+1": {"change_in_formation_energy_meV": [170, 0, -166], "the_same_at_the_conduction_band_meV": [205, 0, -201], "mean_distance_from_Cu_to_its_3_nearest_O_Å": [1.883, 1.89, 1.897], "mean_distance_from_S_to_its_1_nearest_Cu_Å": [2.238, 2.247, 2.258]}, "charge_0": {"change_in_formation_energy_meV": [158, 0, -154], "mean_distance_from_Cu_to_its_3_nearest_O_Å": [1.976, 1.986, 1.997], "mean_distance_from_S_to_its_1_nearest_Cu_Å": [2.216, 2.223, 2.231]}, "(+2/+1)_between_different_centres_above_the_valence_band_eV": [0.335, 0.469, 0.611], "(+1/0)_above_the_valence_band_eV": [0.494, 0.506, 0.517], "notes": ["At +1.5%, the two levels of the charge +1 are in reverse order, so these forms give it no stable range there, though another of its centres might."]}, "biaxial_strain_on_(0 0 1)": {"strain_%": [-2.0, -1.0, 0.0, 1.0, 2.0], "stress_GPa": [-4.88, -2.39, 0.0, 2.27, 4.43], "volume_change_per_unit_strain": 1.04, "band_gap_eV": [2.508, 2.519, 2.524, 2.523, 2.516], "rise_of_the_valence_top_beyond_its_mean_slope_meV": [2, 1, 0, 1, 3], "charge_+2": {"change_in_formation_energy_meV": [315, 169, 0, -193, -406], "the_same_at_the_conduction_band_meV": [283, 159, 0, -195, -422], "mean_distance_from_S_to_its_1_nearest_O_Å": [1.649, 1.646, 1.643, 1.641, 1.639], "mean_distance_from_Cu_to_its_2_nearest_O_Å": [1.824, 1.825, 1.826, 1.828, 1.83]}, "charge_+1": {"change_in_formation_energy_meV": [308, 154, 0, -154, -308], "the_same_at_the_conduction_band_meV": [292, 149, 0, -156, -316], "mean_distance_from_Cu_to_its_3_nearest_O_Å": [1.872, 1.88, 1.89, 1.9, 1.91], "mean_distance_from_S_to_its_1_nearest_Cu_Å": [2.234, 2.241, 2.247, 2.254, 2.261]}, "charge_0": {"change_in_formation_energy_meV": [241, 124, 0, -129, -263], "mean_distance_from_Cu_to_its_3_nearest_O_Å": [1.951, 1.968, 1.986, 2.005, 2.024], "mean_distance_from_S_to_its_1_nearest_Cu_Å": [2.234, 2.227, 2.223, 2.222, 2.222]}, "(+2/+1)_between_different_centres_above_the_valence_band_eV": [0.461, 0.454, 0.469, 0.508, 0.566], "(+1/0)_above_the_valence_band_eV": [0.439, 0.475, 0.506, 0.531, 0.551], "notes": ["At -2% and +2%, the two levels of the charge +1 are in reverse order, so these forms give it no stable range there, though another of its centres might."]}, "uniaxial_stress_along_[1 0 0]_unless_another_is_named": {"strain_%": [-1.0, 0.0, 1.0], "stress_GPa": [-1.33, 0.0, 1.3], "volume_change_per_unit_strain": 0.29, "band_gap_eV": [2.506, 2.524, 2.507], "rise_of_the_valence_top_beyond_its_mean_slope_meV": [17, 0, 16], "charge_+2": {"direction": ["[1 0 0]", null, "[0 1 0]"], "change_in_formation_energy_meV": [22, 0, -60], "the_same_at_the_conduction_band_meV": [-15, 0, -94], "mean_distance_from_S_to_its_1_nearest_O_Å": [1.645, 1.643, 1.643], "mean_distance_from_Cu_to_its_2_nearest_O_Å": [1.826, 1.826, 1.827]}, "charge_+1": {"direction": ["[1 0 0]", null, "[0 1 0]"], "change_in_formation_energy_meV": [44, 0, -54], "the_same_at_the_conduction_band_meV": [26, 0, -71], "mean_distance_from_Cu_to_its_3_nearest_O_Å": [1.887, 1.89, 1.892], "mean_distance_from_S_to_its_1_nearest_Cu_Å": [2.245, 2.247, 2.249]}, "charge_0": {"direction": ["[1 0 0]", null, "[0 1 0]"], "change_in_formation_energy_meV": [24, 0, -58], "mean_distance_from_Cu_to_its_3_nearest_O_Å": [1.98, 1.986, 1.989], "mean_distance_from_S_to_its_1_nearest_Cu_Å": [2.226, 2.223, 2.226]}, "(+2/+1)_between_different_centres_above_the_valence_band_eV": [0.491, 0.469, 0.475], "(+1/0)_above_the_valence_band_eV": [0.486, 0.506, 0.503], "notes": ["At -1%, the two levels of the charge +1 are in reverse order, so these forms give it no stable range there, though another of its centres might."]}}, "run_times": ["HSE06 relaxation and search for lower states of the perfect supercell, in the DFT code (300 atoms): 42 s on one H200.", "HSE06 relaxation and search for lower states, in the DFT code, 3 runs (300 atoms): 52 to 103 s each on one H100.", "HSE06 relaxations and searches for lower states under strain of the perfect supercell, in the DFT code, 4 runs (300 atoms): 83 to 149 s each on one H200.", "HSE06 relaxations and searches for lower states under strain, in the DFT code, 3 runs (300 atoms): 373 to 574 s each on one H100.", "DD-r²SCAN relaxation and search for lower states of the perfect supercell, in the DFT code (300 atoms): 66 s on one H200.", "DD-r²SCAN relaxation and search for lower states, in the DFT code, 3 runs (300 atoms): 91 to 126 s each on one H100.", "r²SCAN relaxation and search for lower states of the perfect supercell, in the DFT code (300 atoms): 86 s on 32 vCPUs (AMD EPYC).", "r²SCAN relaxation and search for lower states, in the DFT code, 3 runs (300 atoms): 270 to 352 s each on 32 vCPUs (AMD EPYC 9755)."]}